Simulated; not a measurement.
{"formula": "HfNiCuSi2", "space_group": "I-4m2", "property": "Bader charges", "method": {"name": "r²SCAN, with Bader's analysis of the density", "program": "our DFT code", "known_error": "In our tests on over 100 crystals, our DFT code's and VASP's mean charges of an element differed by 0.01 e in the median, and by about 0.3 e at most, in perchlorates, where our DFT code's match a calculation with all the electrons."}, "notes": ["A Bader charge is not an oxidation state: in a salt it's usually smaller, and in an alloy it also counts how the atoms share the space.", "Our own script averages the atoms' charges, and gives any maximum of the density on a bond between two like atoms of a non-metal or metalloid to those atoms.", "Electrons between the atoms, as in an electride, count as an atom's unless the density has a maximum there.", "The values leave out spin–orbit coupling."], "structure": {"cell": {"a": 3.706, "c": 9.927}, "sites": [["Hf", "2a", 0, 0, 0], ["Ni", "2c", 0, 0.5, 0.25], ["Cu", "2d", 0, 0.5, 0.75], ["Si", "4e", 0, 0, 0.3848]], "relaxed_in": "r²SCAN", "starting_structure": "a guess, made by putting other elements into another crystal's structure, and relaxing or resizing it with learned potentials"}, "values": {"mean_charges_e": {"Hf": 1.68, "Ni": -0.55, "Cu": -0.32, "Si": -0.41}, "mean_basin_volumes_Å3": {"Hf": 13.7, "Ni": 12.8, "Cu": 12.2, "Si": 14.7}}, "ground_state": {"method": "r²SCAN", "program": "our DFT code", "energy_above_hull_meV_per_atom": 0, "magnetic_order": "none"}, "run_times": {"this_property": ["Our DFT code, r²SCAN single point with Bader charges (5 atoms, 1,600 k-points): 27 s on 4 vCPUs (AMD EPYC)."]}}